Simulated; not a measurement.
{"formula": "EuY2Cu2Al7", "space_group": "R-3m", "property": "orbital make-up of the electronic states", "method": {"name": "r²SCAN, with Löwdin's projections of the states", "program": "our DFT code", "known_error": "In our tests on 61 crystals, our DFT code and VASP agreed within 0.05 eV on a centre and 1 point on a share nine times in ten, but another choice of orbitals often changes a share by 10 to 60% of itself, and typically moves a centre by 0.1 eV, or by 0.3 for an early metal's d and 0.7 for a metal's p."}, "notes": ["Our DFT code projects the states on free atoms' orbitals, made orthogonal by Löwdin's method, and our own script averages over energy, so counts and shares are approximate.", "A shell's centre is the mean energy of the middle 80% of its filled states, over all its element's atoms, and its marks are the means around their 10% and 90% points. Its count includes its share of the bonds, so a formally empty shell has one too.", "Energies are from the Fermi level, and states are counted down to −12 eV, or −17 for Eu 5d, Y 4d and Al 3p. A shell may have gaps between its marks, so its centre is a mean and needn't be a level. Weight in a distant band can pull a mark far out, and the centre too.", "Densities of states are of both spins, and are converged to about 5%, except beside narrow peaks and in dips. Those at the Fermi level are averaged over about 0.1 eV, so beside a steep edge they take in its tail.", "The rest of the states lies in shells that aren't named, such as most elements' outer s, or in no orbital, as between the atoms. Most metals' empty p shells aren't projected on, so their neighbours' counts and shares take in part of that weight.", "The d shells of Eu and Y are wide enough to take in part of the neighbours' states, so their weight in the filled states and at the Fermi level can be too high.", "These states are calculated without spin–orbit coupling, which would split Eu 4f.", "The remaining notes are on the crystal's structure and ground state.", "r²SCAN puts Eu's filled 4f levels too high, which narrows the gap of a compound of divalent Eu or closes it, and its volume can be 5% too small.", "r²SCAN can choose the wrong magnetic order in a metal."], "structure": {"cell": {"a": 5.528, "c": 25.426}, "sites": [["Eu", "3a", 0, 0, 0], ["Y", "6c", 0, 0, 0.142], ["Cu", "6c", 0, 0, 0.3352], ["Al", "3b", 0, 0, 0.5], ["Al", "18h", 0.1637, 0.8363, 0.2546]], "relaxed_in": "r²SCAN", "starting_structure": "a guess, made by putting other elements into another crystal's structure, and relaxing or resizing it with learned potentials"}, "values": {"filled_shells": {"Eu 5d": {"electrons_per_atom": 2.0, "centre_eV": -2.67, "lower_mark_eV": -6.9, "upper_mark_eV": -0.4}, "Eu 4f": {"electrons_per_atom": 6.8, "centre_eV": -0.34, "lower_mark_eV": -0.5, "upper_mark_eV": -0.2}, "Y 4d": {"electrons_per_atom": 2.2, "centre_eV": -1.82, "lower_mark_eV": -5.4, "upper_mark_eV": -0.2}, "Cu 3d": {"electrons_per_atom": 9.7, "centre_eV": -3.58, "lower_mark_eV": -4.3, "upper_mark_eV": -2.7}, "Al 3p": {"electrons_per_atom": 2.3, "centre_eV": -3.14, "lower_mark_eV": -7.1, "upper_mark_eV": -0.7}}, "states_at_the_fermi_level_per_eV_per_atom": 0.5, "mean_states_per_eV_per_atom_in_ranges_from_the_fermi_level": {"−1.5 to 0 eV": 0.84, "−0.3 to 0 eV": 0.99, "0 to 0.3 eV": 0.39, "0 to 1.5 eV": 0.34}, "shares_at_the_fermi_level_percent": {"Y 4d": 32, "Al 3p": 31, "Eu 4f": 18, "Eu 5d": 9, "Cu 3d": 2, "the rest": 9}, "states_at_the_fermi_level_per_eV_per_atom_of_its_element": {"Eu 5d": 0.54, "Eu 4f": 1.05, "Y 4d": 0.96, "Cu 3d": 0.072, "Al 3p": 0.26}}, "ground_state": {"method": "r²SCAN", "program": "our DFT code", "energy_above_hull_meV_per_atom": 0, "magnetic_order": "antiferromagnetic"}, "notes_on_the_results": {"notes": ["Within 1.5 eV of the Fermi level the density of states, per eV and atom and averaged over about 0.1 eV, is highest (2.39) at −0.35 eV. It stays above half of that from −0.47 to −0.18 eV. Within 1.5 eV of the Fermi level it is lowest (0.22) at +0.80 eV."]}, "run_times": {"this_property": ["Our DFT code, r²SCAN single point with density of states (24 atoms, 140 k-points, 768-point k-mesh for the density of states, spin-polarised): 10 min on 16 vCPUs (Intel Xeon)."]}}